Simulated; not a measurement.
{"series": "Selective deposition: each precursor on a layer of SiMe₂(NMe₂)₂ [bis(dimethylamino)dimethylsilane] on amorphous HfO₂ with 6.7 OH per nm²", "what_changes": "the precursor", "about": "These values are gathered from the members' own records, and the series may have further members that aren't given here. A pair of members is compared in the methods that have both. The methods disagree on it if two put it in opposite orders, each by more than any stated margin, and it's otherwise too close to tell if one is within that margin. Signs are counted likewise. A percentage is null where the mean size is within the margin. Agreement between methods doesn't show that they're right.", "quantities": [{"quantity": "the whole precursor's adsorption energy on the full layer, in eV", "methods_and_checks": ["Plane-wave PAW DFT on slabs in the DFT code. Learned potentials proposed the structures, r²SCAN+rVV10 converged them, and any other method is a single point on those. Energies have no zero-point terms. Each member has the fastest of its searched reactions, by transition-state theory at 250 °C and 10 Pa, so the sort can change along the series. A product can fall back until its by-product leaves, or until a further step uses it up, which is assumed to take a second. An H atom that splits off an arriving molecule on a metal is assumed not to return. The layer is one packing in a small periodic cell, on an ideal slab, and a missing molecule repeats in every cell. A real layer has a range of gaps, and boundaries and dirt, and can spread aside to make room. A co-reactant can also change it, as by hydrolysing a silane's remaining ligands. So these numbers don't say whether a real film grows. No barrier in a layer has been checked against a measurement. Forty cases on layers were searched again, from another seed and with twice the effort. In r²SCAN+rVV10, 76 bound states moved by 0.06 eV on average (5% of the binding), and three were lower by 0.2 to 0.9 eV. 126 reactions' tops moved by 0.15 eV (13% of their mean distance from the gas's level): 12 were lower by 0.2 to 1.3 eV, and 14 higher by 0.2 to 1.0. So the fastest rate at 250 °C moved over a hundredfold on 17 of 75 faces. Both searches share their potentials and their rules for sites, and can miss the same path. These are calculated steps on ideal slabs, and no forecast of whether or where a film grows, even where the methods agree. A rule that we built on such steps called 22 of 50 published cases of selective deposition rightly (44%), where always saying “no selectivity” gets 25."], "members": [{"member": "Hf(MeCp)₂Me(OMe) [methoxo(methyl)bis(methylcyclopentadienyl)hafnium]", "r²SCAN+rVV10": -0.7, "rev-vdW-DF2": -0.57, "optB88-vdW": -0.98, "HSE06-D3(BJ)": -0.84, "ωB97M-V": -0.86}, {"member": "Hf(MeCp)₂Me₂ [dimethylbis(methylcyclopentadienyl)hafnium]", "r²SCAN+rVV10": -0.67, "rev-vdW-DF2": -0.6, "optB88-vdW": -0.94, "HSE06-D3(BJ)": -0.82, "ωB97M-V": -0.82}, {"member": "Hf(NEtMe)₄ [tetrakis(ethylmethylamido)hafnium]", "r²SCAN+rVV10": -1.03, "rev-vdW-DF2": -0.85, "optB88-vdW": -1.33, "HSE06-D3(BJ)": -1.14, "ωB97M-V": -1.18}, {"member": "Hf(NMe₂)₄ [tetrakis(dimethylamido)hafnium]", "r²SCAN+rVV10": -0.91, "rev-vdW-DF2": -0.74, "optB88-vdW": -1.16, "HSE06-D3(BJ)": -1.03, "ωB97M-V": -1.04}, {"member": "Hf(NO₃)₄ [tetrakis(nitrato)hafnium]", "r²SCAN+rVV10": -0.64, "rev-vdW-DF2": -0.46, "optB88-vdW": -0.8, "HSE06-D3(BJ)": -0.66}, {"member": "Hf(OiPr)₄ [tetraisopropoxohafnium]", "r²SCAN+rVV10": -1.01, "rev-vdW-DF2": -0.88, "optB88-vdW": -1.4, "HSE06-D3(BJ)": -1.15, "ωB97M-V": -1.14}, {"member": "Hf(OtBu)₄ [tetrakis(tert-butoxo)hafnium]", "r²SCAN+rVV10": -1.17, "rev-vdW-DF2": -0.92, "optB88-vdW": -1.56, "HSE06-D3(BJ)": -1.28, "ωB97M-V": -1.37}, {"member": "HfCl₄ [hafnium tetrachloride]", "r²SCAN+rVV10": -2.2, "rev-vdW-DF2": -1.79, "optB88-vdW": -2.13, "HSE06-D3(BJ)": -2.45, "ωB97M-V": -2.52}, {"member": "HfCp(NMe₂)₃ [(cyclopentadienyl)tris(dimethylamido)hafnium]", "r²SCAN+rVV10": -0.79, "rev-vdW-DF2": -0.61, "optB88-vdW": -1.01, "HSE06-D3(BJ)": -0.9, "ωB97M-V": -0.93}, {"member": "HfCp(OMe)₃ [(cyclopentadienyl)trimethoxohafnium]", "r²SCAN+rVV10": -0.85, "rev-vdW-DF2": -0.7, "optB88-vdW": -1.02, "HSE06-D3(BJ)": -0.95, "ωB97M-V": -0.95}, {"member": "HfCp₂Me₂ [bis(cyclopentadienyl)dimethylhafnium]", "r²SCAN+rVV10": -0.62, "rev-vdW-DF2": -0.52, "optB88-vdW": -0.82, "HSE06-D3(BJ)": -0.74, "ωB97M-V": -0.76}, {"member": "HfI₄ [hafnium tetraiodide]", "r²SCAN+rVV10": -0.61, "rev-vdW-DF2": -0.51, "optB88-vdW": -0.78, "HSE06-D3(BJ)": -0.98, "ωB97M-V": -0.74}, {"member": "MoCl₅ [molybdenum pentachloride]", "r²SCAN+rVV10": -0.79, "rev-vdW-DF2": -0.58, "optB88-vdW": -0.91, "HSE06-D3(BJ)": -0.89}, {"member": "MoO₂Cl₂ [dichlorodioxomolybdenum]", "r²SCAN+rVV10": -1.68, "rev-vdW-DF2": -1.36, "optB88-vdW": -1.65, "HSE06-D3(BJ)": -1.73}, {"member": "Ru(EtCp)₂ [bis(ethylcyclopentadienyl)ruthenium]", "r²SCAN+rVV10": -0.8, "rev-vdW-DF2": -0.67, "optB88-vdW": -1.01, "HSE06-D3(BJ)": -0.9, "ωB97M-V": -0.93}, {"member": "Ru(tmm)(CO)₃ [tricarbonyl(trimethylenemethane)ruthenium]", "r²SCAN+rVV10": -0.54, "rev-vdW-DF2": -0.39, "optB88-vdW": -0.7, "HSE06-D3(BJ)": -0.61, "ωB97M-V": -0.63}]}, {"quantity": "the energy of the fastest reaction's top on the full layer, from the reactants, in eV", "methods_and_checks": ["Plane-wave PAW DFT on slabs in the DFT code. Learned potentials proposed the structures, r²SCAN+rVV10 converged them, and any other method is a single point on those. Energies have no zero-point terms. Each member has the fastest of its searched reactions, by transition-state theory at 250 °C and 10 Pa, so the sort can change along the series. A product can fall back until its by-product leaves, or until a further step uses it up, which is assumed to take a second. An H atom that splits off an arriving molecule on a metal is assumed not to return. The layer is one packing in a small periodic cell, on an ideal slab, and a missing molecule repeats in every cell. A real layer has a range of gaps, and boundaries and dirt, and can spread aside to make room. A co-reactant can also change it, as by hydrolysing a silane's remaining ligands. So these numbers don't say whether a real film grows. No barrier in a layer has been checked against a measurement. Forty cases on layers were searched again, from another seed and with twice the effort. In r²SCAN+rVV10, 76 bound states moved by 0.06 eV on average (5% of the binding), and three were lower by 0.2 to 0.9 eV. 126 reactions' tops moved by 0.15 eV (13% of their mean distance from the gas's level): 12 were lower by 0.2 to 1.3 eV, and 14 higher by 0.2 to 1.0. So the fastest rate at 250 °C moved over a hundredfold on 17 of 75 faces. Both searches share their potentials and their rules for sites, and can miss the same path. These are calculated steps on ideal slabs, and no forecast of whether or where a film grows, even where the methods agree. A rule that we built on such steps called 22 of 50 published cases of selective deposition rightly (44%), where always saying “no selectivity” gets 25."], "members": [{"member": "Hf(MeCp)₂Me(OMe) [methoxo(methyl)bis(methylcyclopentadienyl)hafnium]", "note": "O–H* + Hf(MeCp)₂Me(OMe) → O–Hf(MeCp)₂Me* + MeOH. Its top is a constrained structure, and no saddle. Its product has no bond to the surface, and may desorb. Somewhere on its path other bonds changed too, or an inhibitor was pushed up.", "r²SCAN+rVV10": 1.18, "rev-vdW-DF2": 1.37, "optB88-vdW": 0.88, "HSE06-D3(BJ)": 1.09, "ωB97M-V": 0.95}, {"member": "Hf(MeCp)₂Me₂ [dimethylbis(methylcyclopentadienyl)hafnium]", "note": "O–H* + Hf(MeCp)₂Me₂ → O–Hf(MeCp)₂Me* + CH₄. Somewhere on its path other bonds changed too, or an inhibitor was pushed up.", "r²SCAN+rVV10": 1.02, "rev-vdW-DF2": 1.31, "optB88-vdW": 0.86, "HSE06-D3(BJ)": 0.96, "ωB97M-V": 0.87}, {"member": "Hf(NEtMe)₄ [tetrakis(ethylmethylamido)hafnium]", "note": "Hf(NEtMe)₄ → HfC₁₂H₃₂N₄(H)*, with what it took from the face in brackets. Its product has a HfC₁₂H₃₃N₄ with no bond to the face or the layer. Whether that would stay wasn't calculated.", "r²SCAN+rVV10": -0.48, "rev-vdW-DF2": -0.22, "optB88-vdW": -0.78, "HSE06-D3(BJ)": -0.55, "ωB97M-V": -0.64}, {"member": "Hf(NMe₂)₄ [tetrakis(dimethylamido)hafnium]", "note": "O–H* + Hf(NMe₂)₄ → O–Hf(NMe₂)₃* + HNMe₂. Its top is a constrained structure, and no saddle. Somewhere on its path other bonds changed too, or an inhibitor was pushed up.", "r²SCAN+rVV10": 0.06, "rev-vdW-DF2": 0.49, "optB88-vdW": -0.04, "HSE06-D3(BJ)": 0.03, "ωB97M-V": -0.18}, {"member": "Hf(NO₃)₄ [tetrakis(nitrato)hafnium]", "note": "O–H* + Hf(NO₃)₄ → O–Hf(NO₃)₃* + HNO₃. Somewhere on its path other bonds changed too, or an inhibitor was pushed up.", "r²SCAN+rVV10": -1.18, "rev-vdW-DF2": -0.57, "optB88-vdW": -1.09, "HSE06-D3(BJ)": -0.84}, {"member": "Hf(OiPr)₄ [tetraisopropoxohafnium]", "note": "O–H* + Hf(OiPr)₄ → O–Hf(OiPr)₃* + iPrOH. Its top is a constrained structure, and no saddle. Somewhere on its path other bonds changed too, or an inhibitor was pushed up.", "r²SCAN+rVV10": 0.33, "rev-vdW-DF2": 0.46, "optB88-vdW": -0.09, "HSE06-D3(BJ)": 0.25, "ωB97M-V": 0.23}, {"member": "Hf(OtBu)₄ [tetrakis(tert-butoxo)hafnium]", "note": "O–H* + Hf(OtBu)₄ → O–Hf(OtBu)₃* + tBuOH. Somewhere on its path other bonds changed too, or an inhibitor was pushed up.", "r²SCAN+rVV10": 0.59, "rev-vdW-DF2": 0.72, "optB88-vdW": 0.06, "HSE06-D3(BJ)": 0.46, "ωB97M-V": 0.41}, {"member": "HfCl₄ [hafnium tetrachloride]", "note": "O–H* + HfCl₄ → O–HfCl₃* + HCl. Somewhere on its path other bonds changed too, or an inhibitor was pushed up.", "r²SCAN+rVV10": -0.73, "rev-vdW-DF2": -0.35, "optB88-vdW": -0.61, "HSE06-D3(BJ)": -0.88, "ωB97M-V": -0.9}, {"member": "HfCp(NMe₂)₃ [(cyclopentadienyl)tris(dimethylamido)hafnium]", "note": "O–H* + HfCp(NMe₂)₃ → O–Hf(C₅H₅)(NMe₂)₂* + HNMe₂. Its product has no bond to the surface, and may desorb. Somewhere on its path other bonds changed too, or an inhibitor was pushed up.", "r²SCAN+rVV10": 1.08, "rev-vdW-DF2": 1.51, "optB88-vdW": 1.03, "HSE06-D3(BJ)": 1.09, "ωB97M-V": 0.78}, {"member": "HfCp(OMe)₃ [(cyclopentadienyl)trimethoxohafnium]", "note": "O–H* + HfCp(OMe)₃ → O–Hf(C₅H₅)(OMe)₂* + MeOH. Its top is a constrained structure, and no saddle. Somewhere on its path other bonds changed too, or an inhibitor was pushed up.", "r²SCAN+rVV10": -0.06, "rev-vdW-DF2": 0.23, "optB88-vdW": -0.18, "HSE06-D3(BJ)": -0.14, "ωB97M-V": -0.22}, {"member": "HfCp₂Me₂ [bis(cyclopentadienyl)dimethylhafnium]", "note": "O–H* + HfCp₂Me₂ → O–Hf(C₅H₅)₂Me* + CH₄. Somewhere on its path other bonds changed too, or an inhibitor was pushed up.", "r²SCAN+rVV10": 1.46, "rev-vdW-DF2": 1.63, "optB88-vdW": 1.21, "HSE06-D3(BJ)": 1.36, "ωB97M-V": 1.31}, {"member": "HfI₄ [hafnium tetraiodide]", "note": "O–H* + HfI₄ → O–HfI₃* + HI. Somewhere on its path other bonds changed too, or an inhibitor was pushed up.", "r²SCAN+rVV10": -1.01, "rev-vdW-DF2": -0.62, "optB88-vdW": -0.92, "HSE06-D3(BJ)": -1.62, "ωB97M-V": -1.44}, {"member": "MoCl₅ [molybdenum pentachloride]", "note": "MoCl₅ → MoCl₄* + Cl*. Somewhere on its path other bonds changed too, or an inhibitor was pushed up.", "r²SCAN+rVV10": -0.48, "rev-vdW-DF2": -0.12, "optB88-vdW": -0.48, "HSE06-D3(BJ)": -0.57}, {"member": "MoO₂Cl₂ [dichlorodioxomolybdenum]", "note": "O–H* + MoO₂Cl₂ → O–MoO₂Cl* + HCl. Its top is a constrained structure, and no saddle. Somewhere on its path other bonds changed too, or an inhibitor was pushed up.", "r²SCAN+rVV10": -0.87, "rev-vdW-DF2": -0.62, "optB88-vdW": -0.9, "HSE06-D3(BJ)": -0.96}, {"member": "Ru(EtCp)₂ [bis(ethylcyclopentadienyl)ruthenium]", "note": "O–H* + Ru(EtCp)₂ → O–Ru(EtCp)* + EtCpH. Somewhere on its path other bonds changed too, or an inhibitor was pushed up.", "r²SCAN+rVV10": 3.07, "rev-vdW-DF2": 3.03, "optB88-vdW": 2.55, "HSE06-D3(BJ)": 3.18, "ωB97M-V": 3.34}, {"member": "Ru(tmm)(CO)₃ [tricarbonyl(trimethylenemethane)ruthenium]", "note": "Ru(tmm)(CO)₃ → Ru(tmm)(CO)₂* + CO.", "r²SCAN+rVV10": 1.48, "rev-vdW-DF2": 1.72, "optB88-vdW": 1.26, "HSE06-D3(BJ)": 1.38, "ωB97M-V": 1.06}]}, {"quantity": "the whole precursor's adsorption energy on the layer with one molecule missing, in eV", "methods_and_checks": ["Plane-wave PAW DFT on slabs in the DFT code. Learned potentials proposed the structures, r²SCAN+rVV10 converged them, and any other method is a single point on those. Energies have no zero-point terms. Each member has the fastest of its searched reactions, by transition-state theory at 250 °C and 10 Pa, so the sort can change along the series. A product can fall back until its by-product leaves, or until a further step uses it up, which is assumed to take a second. An H atom that splits off an arriving molecule on a metal is assumed not to return. The layer is one packing in a small periodic cell, on an ideal slab, and a missing molecule repeats in every cell. A real layer has a range of gaps, and boundaries and dirt, and can spread aside to make room. A co-reactant can also change it, as by hydrolysing a silane's remaining ligands. So these numbers don't say whether a real film grows. No barrier in a layer has been checked against a measurement. Forty cases on layers were searched again, from another seed and with twice the effort. In r²SCAN+rVV10, 76 bound states moved by 0.06 eV on average (5% of the binding), and three were lower by 0.2 to 0.9 eV. 126 reactions' tops moved by 0.15 eV (13% of their mean distance from the gas's level): 12 were lower by 0.2 to 1.3 eV, and 14 higher by 0.2 to 1.0. So the fastest rate at 250 °C moved over a hundredfold on 17 of 75 faces. Both searches share their potentials and their rules for sites, and can miss the same path. These are calculated steps on ideal slabs, and no forecast of whether or where a film grows, even where the methods agree. A rule that we built on such steps called 22 of 50 published cases of selective deposition rightly (44%), where always saying “no selectivity” gets 25."], "members": [{"member": "Hf(MeCp)₂Me(OMe) [methoxo(methyl)bis(methylcyclopentadienyl)hafnium]", "r²SCAN+rVV10": -1.4, "rev-vdW-DF2": -1.23, "optB88-vdW": -1.71, "HSE06-D3(BJ)": -1.67, "ωB97M-V": -1.55}, {"member": "Hf(MeCp)₂Me₂ [dimethylbis(methylcyclopentadienyl)hafnium]", "r²SCAN+rVV10": -1.31, "rev-vdW-DF2": -1.15, "optB88-vdW": -1.56, "HSE06-D3(BJ)": -1.61, "ωB97M-V": -1.44}, {"member": "Hf(NEtMe)₄ [tetrakis(ethylmethylamido)hafnium]", "r²SCAN+rVV10": -1.51, "rev-vdW-DF2": -1.26, "optB88-vdW": -1.85, "HSE06-D3(BJ)": -1.75, "ωB97M-V": -1.63}, {"member": "Hf(NMe₂)₄ [tetrakis(dimethylamido)hafnium]", "r²SCAN+rVV10": -1.45, "rev-vdW-DF2": -1.22, "optB88-vdW": -1.71, "HSE06-D3(BJ)": -1.71, "ωB97M-V": -1.49}, {"member": "Hf(OiPr)₄ [tetraisopropoxohafnium]", "r²SCAN+rVV10": -1.83, "rev-vdW-DF2": -1.49, "optB88-vdW": -2.12, "HSE06-D3(BJ)": -1.98, "ωB97M-V": -1.9}, {"member": "Hf(OtBu)₄ [tetrakis(tert-butoxo)hafnium]", "r²SCAN+rVV10": -1.43, "rev-vdW-DF2": -1.16, "optB88-vdW": -1.84, "HSE06-D3(BJ)": -1.66, "ωB97M-V": -1.63}, {"member": "HfCl₄ [hafnium tetrachloride]", "r²SCAN+rVV10": -2.15, "rev-vdW-DF2": -1.78, "optB88-vdW": -2.05, "HSE06-D3(BJ)": -2.46, "ωB97M-V": -2.23}, {"member": "HfCp(NMe₂)₃ [(cyclopentadienyl)tris(dimethylamido)hafnium]", "r²SCAN+rVV10": -1.43, "rev-vdW-DF2": -1.25, "optB88-vdW": -1.72, "HSE06-D3(BJ)": -1.7, "ωB97M-V": -1.58}, {"member": "HfCp(OMe)₃ [(cyclopentadienyl)trimethoxohafnium]", "r²SCAN+rVV10": -2.04, "rev-vdW-DF2": -1.54, "optB88-vdW": -1.99, "HSE06-D3(BJ)": -2.01, "ωB97M-V": -2.23}, {"member": "HfCp₂Me₂ [bis(cyclopentadienyl)dimethylhafnium]", "r²SCAN+rVV10": -1.17, "rev-vdW-DF2": -1.0, "optB88-vdW": -1.36, "HSE06-D3(BJ)": -1.44, "ωB97M-V": -1.3}, {"member": "HfI₄ [hafnium tetraiodide]", "r²SCAN+rVV10": -1.33, "rev-vdW-DF2": -1.06, "optB88-vdW": -1.38, "HSE06-D3(BJ)": -1.91, "ωB97M-V": -1.57}, {"member": "MoCl₅ [molybdenum pentachloride]", "r²SCAN+rVV10": -0.95, "rev-vdW-DF2": -0.74, "optB88-vdW": -1.05, "HSE06-D3(BJ)": -1.11}, {"member": "MoO₂Cl₂ [dichlorodioxomolybdenum]", "r²SCAN+rVV10": -1.54, "rev-vdW-DF2": -1.25, "optB88-vdW": -1.5, "HSE06-D3(BJ)": -1.58}, {"member": "Ru(EtCp)₂ [bis(ethylcyclopentadienyl)ruthenium]", "r²SCAN+rVV10": -1.33, "rev-vdW-DF2": -1.17, "optB88-vdW": -1.58, "HSE06-D3(BJ)": -1.59, "ωB97M-V": -1.44}, {"member": "Ru(tmm)(CO)₃ [tricarbonyl(trimethylenemethane)ruthenium]", "r²SCAN+rVV10": -0.92, "rev-vdW-DF2": -0.75, "optB88-vdW": -1.05, "HSE06-D3(BJ)": -1.06, "ωB97M-V": -0.97}]}, {"quantity": "the energy of the fastest reaction's top on the layer with one molecule missing, from the reactants, in eV", "methods_and_checks": ["Plane-wave PAW DFT on slabs in the DFT code. Learned potentials proposed the structures, r²SCAN+rVV10 converged them, and any other method is a single point on those. Energies have no zero-point terms. Each member has the fastest of its searched reactions, by transition-state theory at 250 °C and 10 Pa, so the sort can change along the series. A product can fall back until its by-product leaves, or until a further step uses it up, which is assumed to take a second. An H atom that splits off an arriving molecule on a metal is assumed not to return. The layer is one packing in a small periodic cell, on an ideal slab, and a missing molecule repeats in every cell. A real layer has a range of gaps, and boundaries and dirt, and can spread aside to make room. A co-reactant can also change it, as by hydrolysing a silane's remaining ligands. So these numbers don't say whether a real film grows. No barrier in a layer has been checked against a measurement. Forty cases on layers were searched again, from another seed and with twice the effort. In r²SCAN+rVV10, 76 bound states moved by 0.06 eV on average (5% of the binding), and three were lower by 0.2 to 0.9 eV. 126 reactions' tops moved by 0.15 eV (13% of their mean distance from the gas's level): 12 were lower by 0.2 to 1.3 eV, and 14 higher by 0.2 to 1.0. So the fastest rate at 250 °C moved over a hundredfold on 17 of 75 faces. Both searches share their potentials and their rules for sites, and can miss the same path. These are calculated steps on ideal slabs, and no forecast of whether or where a film grows, even where the methods agree. A rule that we built on such steps called 22 of 50 published cases of selective deposition rightly (44%), where always saying “no selectivity” gets 25."], "members": [{"member": "Hf(MeCp)₂Me(OMe) [methoxo(methyl)bis(methylcyclopentadienyl)hafnium]", "note": "O–H* + Hf(MeCp)₂Me(OMe) → O–Hf(MeCp)₂Me* + MeOH.", "r²SCAN+rVV10": -0.36, "rev-vdW-DF2": -0.11, "optB88-vdW": -0.61, "HSE06-D3(BJ)": -0.58, "ωB97M-V": -0.53}, {"member": "Hf(MeCp)₂Me₂ [dimethylbis(methylcyclopentadienyl)hafnium]", "note": "O–H* + Hf(MeCp)₂Me₂ → O–Hf(MeCp)₂Me* + CH₄.", "r²SCAN+rVV10": -0.27, "rev-vdW-DF2": -0.09, "optB88-vdW": -0.51, "HSE06-D3(BJ)": -0.45, "ωB97M-V": -0.27}, {"member": "Hf(NEtMe)₄ [tetrakis(ethylmethylamido)hafnium]", "note": "O–H* + Hf(NEtMe)₄ → O–Hf(NEtMe)₃* + HNEtMe, where the product has changes beyond this equation (1 more N–H bond formed with the surface's H). Somewhere on its path other bonds changed too, or an inhibitor was pushed up.", "r²SCAN+rVV10": -1.47, "rev-vdW-DF2": -1.06, "optB88-vdW": -1.69, "HSE06-D3(BJ)": -1.62, "ωB97M-V": -1.56}, {"member": "Hf(NMe₂)₄ [tetrakis(dimethylamido)hafnium]", "note": "O–H* + Hf(NMe₂)₄ → O–Hf(NMe₂)₃* + HNMe₂. Somewhere on its path other bonds changed too, or an inhibitor was pushed up.", "r²SCAN+rVV10": -1.64, "rev-vdW-DF2": -1.26, "optB88-vdW": -1.77, "HSE06-D3(BJ)": -1.76, "ωB97M-V": -1.65}, {"member": "Hf(NO₃)₄ [tetrakis(nitrato)hafnium]", "note": "O–H* + Hf(NO₃)₄ → O–Hf(NO₃)₃* + HNO₃. Its top is a constrained structure, and no saddle. Somewhere on its path other bonds changed too, or an inhibitor was pushed up.", "r²SCAN+rVV10": -1.76, "rev-vdW-DF2": -1.28, "optB88-vdW": -1.75, "HSE06-D3(BJ)": -1.62, "ωB97M-V": -1.9}, {"member": "Hf(OiPr)₄ [tetraisopropoxohafnium]", "note": "O–H* + Hf(OiPr)₄ → O–Hf(OiPr)₃* + iPrOH. Somewhere on its path other bonds changed too, or an inhibitor was pushed up.", "r²SCAN+rVV10": -1.51, "rev-vdW-DF2": -1.17, "optB88-vdW": -1.79, "HSE06-D3(BJ)": -1.64, "ωB97M-V": -1.54}, {"member": "Hf(OtBu)₄ [tetrakis(tert-butoxo)hafnium]", "note": "O–H* + Hf(OtBu)₄ → O–Hf(OtBu)₃* + tBuOH. Somewhere on its path other bonds changed too, or an inhibitor was pushed up.", "r²SCAN+rVV10": -1.04, "rev-vdW-DF2": -0.58, "optB88-vdW": -1.28, "HSE06-D3(BJ)": -1.14, "ωB97M-V": -1.16}, {"member": "HfCl₄ [hafnium tetrachloride]", "note": "O–H* + HfCl₄ → O–HfCl₃* + HCl. Its top is a constrained structure, and no saddle. The path was still rising at its top, so the true one may be higher, unless that rise was only the springs' strain.", "r²SCAN+rVV10": -1.32, "rev-vdW-DF2": -1.07, "optB88-vdW": -1.33, "HSE06-D3(BJ)": -1.58, "ωB97M-V": -1.26}, {"member": "HfCp(NMe₂)₃ [(cyclopentadienyl)tris(dimethylamido)hafnium]", "note": "O–H* + HfCp(NMe₂)₃ → O–Hf(C₅H₅)(NMe₂)₂* + HNMe₂. Its top is a constrained structure, and no saddle. Somewhere on its path other bonds changed too, or an inhibitor was pushed up.", "r²SCAN+rVV10": -0.91, "rev-vdW-DF2": -0.65, "optB88-vdW": -1.14, "HSE06-D3(BJ)": -1.07, "ωB97M-V": -1.07}, {"member": "HfCp(OMe)₃ [(cyclopentadienyl)trimethoxohafnium]", "note": "O–H* + HfCp(OMe)₃ → O–Hf(C₅H₅)(OMe)₂* + MeOH.", "r²SCAN+rVV10": -1.58, "rev-vdW-DF2": -1.11, "optB88-vdW": -1.56, "HSE06-D3(BJ)": -1.6, "ωB97M-V": -1.72}, {"member": "HfCp₂Me₂ [bis(cyclopentadienyl)dimethylhafnium]", "note": "O–H* + HfCp₂Me₂ → O–Hf(C₅H₅)₂Me* + CH₄.", "r²SCAN+rVV10": -0.11, "rev-vdW-DF2": 0.08, "optB88-vdW": -0.28, "HSE06-D3(BJ)": -0.25, "ωB97M-V": -0.09}, {"member": "HfI₄ [hafnium tetraiodide]", "note": "O–H* + HfI₄ → O–HfI₃* + HI. Its top is a constrained structure, and no saddle. Somewhere on its path other bonds changed too, or an inhibitor was pushed up.", "r²SCAN+rVV10": -1.15, "rev-vdW-DF2": -0.81, "optB88-vdW": -1.08, "HSE06-D3(BJ)": -1.79, "ωB97M-V": -1.4}, {"member": "MoCl₅ [molybdenum pentachloride]", "note": "O–H* + MoCl₅ → O–MoCl₄* + HCl. Somewhere on its path other bonds changed too, or an inhibitor was pushed up.", "r²SCAN+rVV10": -1.47, "rev-vdW-DF2": -1.18, "optB88-vdW": -1.43, "HSE06-D3(BJ)": -1.82}, {"member": "MoO₂Cl₂ [dichlorodioxomolybdenum]", "note": "O–H* + MoO₂Cl₂ → O–MoO₂Cl* + HCl. Its top is a constrained structure, and no saddle. Somewhere on its path other bonds changed too, or an inhibitor was pushed up.", "r²SCAN+rVV10": -0.74, "rev-vdW-DF2": -0.54, "optB88-vdW": -0.73, "HSE06-D3(BJ)": -0.88}, {"member": "Ru(EtCp)₂ [bis(ethylcyclopentadienyl)ruthenium]", "note": "O–H* + Ru(EtCp)₂ → O–Ru(EtCp)* + EtCpH. It rises to its products. Somewhere on its path other bonds changed too, or an inhibitor was pushed up."}, {"member": "Ru(tmm)(CO)₃ [tricarbonyl(trimethylenemethane)ruthenium]", "note": "Ru(tmm)(CO)₃ → Ru(tmm)(CO)₂* + CO.", "r²SCAN+rVV10": 0.81, "rev-vdW-DF2": 1.07, "optB88-vdW": 0.62, "HSE06-D3(BJ)": 0.7, "ωB97M-V": 0.75}]}]}